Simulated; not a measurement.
{"subject": "Segregation of Zr to the (11-24)[1-100] symmetric tilt boundary of Ru (hcp)", "series": ["Guests at the (11-24)[1-100] symmetric tilt boundary of Ru (hcp), in which the guest changes", "Zr at the grain boundaries of Ru (hcp), in which the boundary changes", "Zr at the (11-24)[1-100] symmetric tilt boundary of hcp metals, in which the host changes"], "method": "Plane-wave PAW r²SCAN, at a cutoff of 450 eV, with no spin–orbit coupling, zero-point energy or entropy. The periodic cell has 120 sites and one guest for every 0.65 nm² of the boundary, 8.3 Å from its images. Its size is fixed, and its second boundary, whose atoms are held, is 12.9 Å away. The learned potential PET-MAD proposed forms at the boundary from 20 starts. r²SCAN relaxed 5 of those forms, mostly the likeliest to be lowest. The perfect crystal, in a cell of 96 sites, was searched likewise. The starts had the guest both on sites and in holes, and an atom that it replaces goes to the perfect crystal. A guest beside a vacancy wasn't tried, and a large one may lie lower there. Relaxations ran to 0.015 eV/Å, looser than the program's default, on 6 k-points with a Gaussian smearing of 0.25 eV. Each energy is a single point on 34 k-points, at a smearing of 0.15 eV, with a search for lower electronic states, extrapolated to no smearing. In those the program solves a few k-points and interpolates to the rest, which isn't its default, and the search's trials take a coarser mesh. The other cells' meshes are about as dense. The other methods are such single points on r²SCAN's lowest structures, scaled to their own volume of Ru: PBEsol (360 eV, lengths × 0.9954) and RPBE (360 eV, lengths × 1.0116). Neighbours are an element's atoms up to 1.25 times as far as its nearest. A segregation energy is a form's energy less that of the guest's lowest form in the perfect crystal, so a negative one means that the boundary binds it. Whether the guest would dissolve or precipitate isn't tested.", "known_errors": "In our tests on 14 cases in metals, twice the area moved the lowest segregation energy by 0.04 eV on average (6% of the mean size, and at most 0.20 eV), and the change in the work of separation by 0.05 eV on average (5% of the mean size, and at most 0.39 eV). Harder searches on other potentials found a form over 0.05 eV lower, in the bulk or at the boundary, in none of 40 random cases, and on the faces in 1 of 40.", "lab_check": "This sort missed its lab check, of segregation energies in metals. Differences between guests' enthalpies in one metal were off by 0.43 eV, or 139% of their measured size. The median of three of our higher-energy boundaries stood for a polycrystal. Ours is the lowest site's energy at 0 K, while a measurement is made hot, and averages over many sites.", "clean_boundary": {"method": "r²SCAN", "crystal": "hcp", "disorientation_deg": 76.47, "energy_J_m2": 1.985, "excess_volume_A": 0.33, "work_of_separation_J_m2": 5.03, "roomiest_hole_radius_A": 2.19, "roomiest_hole_radius_in_the_bulk_A": 1.89, "repeat_in_coincidence_cells": 1, "found_by": "A search of 1,062 trials on interatomic potentials, ranked by the learned PET-MAD, varied the grains' slide, the boundary's number of atoms and its repeat, at the crystal's composition. r²SCAN relaxed the lowest candidates, and this is the lowest of those that ended soundly, or the simplest that ties with it."}, "in_the_perfect_crystal": [{"form": "in place of Ru", "r²SCAN": {"site_without_the_guest": {"neighbours": "12 Ru at a mean 2.67 Å", "Voronoi_volume_A3": 13.5}, "guest_to_neighbours_A": {"Ru": [2.71, 2.71, 2.71, 2.71, 2.71, 2.71, 2.76, 2.76, 2.76, 2.76, 2.76, 2.77]}, "guest_Voronoi_volume_A3": 14.5, "largest_move_of_the_host_A": 0.07, "guest_Bader_charge_e": 1.58}}], "at_the_boundary": [{"form": "in place of Ru, on the plane (the roomiest site)", "such_places_per_nm2": 6.2, "r²SCAN": {"site_without_the_guest": {"neighbours": "12 Ru at a mean 2.77 Å", "Voronoi_volume_A3": 15.5}, "guest_to_neighbours_A": {"Ru": [2.81, 2.81, 2.81, 2.82, 2.84, 2.84, 2.84, 2.84, 2.85, 2.85, 2.86, 2.86]}, "guest_Voronoi_volume_A3": 16.7, "largest_move_of_the_host_A": 0.12, "guest_Bader_charge_e": 1.62, "segregation_energy_eV": -1.13}}, {"form": "in place of Ru, 1.8 Å from the plane", "such_places_per_nm2": 12.4, "r²SCAN": {"site_without_the_guest": {"neighbours": "11 Ru at a mean 2.68 Å", "Voronoi_volume_A3": 14.6}, "guest_off_that_site_A": 0.47, "guest_to_neighbours_A": {"Ru": [2.65, 2.67, 2.68, 2.69, 2.76, 2.85, 2.86, 2.9, 3.02, 3.06, 3.1, 3.16]}, "guest_Voronoi_volume_A3": 16.5, "largest_move_of_the_host_A": 0.24, "guest_Bader_charge_e": 1.63, "segregation_energy_eV": -1.02}}, {"form": "in place of Ru, 1.2 Å from the plane", "such_places_per_nm2": 12.4, "r²SCAN": {"site_without_the_guest": {"neighbours": "10 Ru at a mean 2.63 Å", "Voronoi_volume_A3": 14.0}, "guest_to_neighbours_A": {"Ru": [2.39, 2.62, 2.65, 2.69, 2.72, 2.74, 2.77, 2.78, 2.82, 2.9]}, "guest_Voronoi_volume_A3": 15.4, "largest_move_of_the_host_A": 0.14, "guest_Bader_charge_e": 1.5, "segregation_energy_eV": -0.27}}, {"form": "in place of Ru, 3.6 Å from the plane (the tightest site)", "such_places_per_nm2": 12.4, "r²SCAN": {"site_without_the_guest": {"neighbours": "12 Ru at a mean 2.67 Å", "Voronoi_volume_A3": 13.4}, "guest_to_neighbours_A": {"Ru": [2.58, 2.65, 2.69, 2.7, 2.71, 2.73, 2.77, 2.77, 2.78, 2.8, 2.83, 2.83]}, "guest_Voronoi_volume_A3": 14.4, "largest_move_of_the_host_A": 0.14, "guest_Bader_charge_e": 1.56, "segregation_energy_eV": -0.08}}, {"form": "in place of Ru, 2.6 Å from the plane", "such_places_per_nm2": 12.4, "r²SCAN": {"site_without_the_guest": {"neighbours": "12 Ru at a mean 2.68 Å", "Voronoi_volume_A3": 13.6}, "guest_to_neighbours_A": {"Ru": [2.59, 2.66, 2.68, 2.74, 2.75, 2.75, 2.75, 2.77, 2.79, 2.8, 2.84, 2.84]}, "guest_Voronoi_volume_A3": 14.6, "largest_move_of_the_host_A": 0.13, "guest_Bader_charge_e": 1.55, "segregation_energy_eV": 0.05}}], "lowest_form": {"segregation_energy_eV": {"r²SCAN": -1.13, "PBEsol": -1.2, "RPBE": -1.07}, "agreement": "The methods agree on the sign. In r²SCAN, PBEsol and RPBE the boundary binds the guest. They span 0.13 eV, or 11% of the largest."}, "cohesion": {"method": "The cell is parted at the weakest cut that was found for the clean boundary (others may be as weak) by 13 Å of vacuum, with a dipole correction, and relaxed. The change in the work of separation is the guest's energy on the faces less that in its lowest form at the boundary (Rice and Wang's measure), so a positive one strengthens it and a negative one embrittles it. This is ideal brittle parting, with no plasticity, and it matters only as far as the guest gathers there. r²SCAN relaxed 3 of the potential's forms on the faces. Some places that would also draw an added Ru atom out of the perfect crystal aren't counted for an added guest.", "lab_check": "This sort passed its lab check, of the sign of a guest's effect on cohesion in metals. Most of those measurements are loose, and the size of the change is unchecked.", "doubts": ["Some of these results are doubtful; see the notes after them."], "with_the_guest_in_its_lowest_form_on_or_just_under_either_face": {"form": "in place of Ru, 0.2 Å beyond the outermost plane of a face", "r²SCAN": {"site_without_the_guest": {"neighbours": "6 Ru at a mean 2.60 Å"}, "guest_to_neighbours_A": {"Ru": [2.66, 2.71, 2.73, 2.73, 2.73, 2.86]}, "largest_move_of_the_host_A": 0.09, "guest_Bader_charge_e": 1.41, "change_in_work_function_eV": -0.43, "segregation_energy_eV": -1.92}, "change_in_work_of_separation_eV_per_guest": {"r²SCAN": -0.8, "PBEsol": -0.94, "RPBE": -0.63}, "at_this_coverage": {"r²SCAN": {"J_m2": -0.2, "percent_of_the_clean_work": -4.0}}, "agreement": "The methods agree on the sign. In r²SCAN, PBEsol and RPBE it lowers the work of separation of the boundary. They span 0.31 eV, or 33% of the largest."}, "with_the_guest_left_where_that_cut_finds_it": "the same form", "notes_on_the_results": {"doubts": ["In r²SCAN, on the faces, the cell without the guest is magnetic, which may be an artefact."]}}, "structure": {"about": "The lowest form at the boundary, relaxed in r²SCAN, in Å, from the guest outwards. The boundary is normal to z.", "cell": [[4.684, -6.886, 0.0], [4.684, 6.886, 0.0], [0.0, 0.0, 25.767]], "atoms": "Zr 0.00 0.00 0.00; Ru 0.02 -2.08 -1.88; Ru 0.03 -2.08 1.88; Ru -1.55 1.40 -1.89; Ru -1.55 1.40 1.89; Ru 0.81 0.30 -2.70; Ru -2.36 -1.05 1.17; Ru 0.81 0.30 2.70; Ru -2.36 -1.05 -1.17; Ru 0.81 2.47 -1.17; Ru 0.81 2.47 1.17; Ru 2.39 -1.04 -1.17; Ru 2.39 -1.04 1.17; Ru -1.54 3.36 0.00; Ru -1.52 -3.46 0.00; Ru 3.15 1.39 -1.78; Ru 3.15 1.39 1.78; Ru -1.50 -0.75 -3.56; Ru -1.50 -0.75 3.56; Ru 0.00 2.68 -3.58; Ru 0.00 2.68 3.58; Ru 0.81 -4.48 -1.17; Ru 0.82 -4.48 1.17; Ru -2.28 -3.14 2.65; Ru -2.28 -3.14 -2.65; Ru -3.91 0.30 -2.64; Ru -3.91 0.30 2.64; Ru 2.39 -3.14 -2.64; Ru 2.39 -3.14 2.64; Ru 0.81 -1.82 -4.38; Ru 0.81 -1.82 4.38; Ru 3.18 -0.76 -3.58; Ru 3.18 -0.76 3.58; Ru -0.01 4.84 -1.80; Ru -0.01 4.84 1.81; Ru -2.32 1.62 -4.39; Ru -2.32 1.62 4.39; Ru 2.38 1.62 -4.36; Ru 2.38 1.62 4.36; Ru 0.03 0.56 -5.23; Ru 0.03 0.56 5.23; Ru -0.01 -4.20 3.57; Ru -0.01 -4.20 -3.57; Ru -1.54 -2.88 5.21; Ru -1.54 -2.88 -5.21; Ru -2.32 -0.51 -6.02; Ru -2.31 -0.51 6.02; Ru 2.37 -0.51 -6.03; Ru 2.37 -0.51 6.03; Ru 0.81 5.06 -4.35; Ru 0.81 5.06 4.36; Ru -1.54 4.01 -5.21; Ru -1.54 4.01 5.21; Ru 0.82 2.93 -6.03; Ru 0.82 2.93 6.03; Ru 0.02 6.85 0.00; Ru 0.02 -1.56 -6.90; Ru 0.02 -1.56 6.90; Ru 0.81 -3.95 -6.03; Ru 0.81 -3.95 6.03; Ru -1.53 1.88 -6.89; Ru -1.53 1.88 6.89; Ru 0.80 0.82 -7.71; Ru 0.80 0.82 7.72; Ru 3.16 1.89 -6.89; Ru 3.16 1.89 6.89; Ru 0.04 -6.33 -5.21; Ru 0.04 -6.33 5.21; Ru -2.31 -2.63 -7.71; Ru -2.30 -2.63 7.71; Ru 2.38 -2.62 -7.71; Ru 2.38 -2.63 7.71; Ru -3.88 0.81 -7.71; Ru -3.88 0.81 7.71; Ru -1.53 -0.24 -8.56; Ru -1.53 -0.24 8.56; Ru 0.02 5.32 -6.89; Ru 0.02 5.32 6.89; Ru 3.15 -0.24 -8.56; Ru 3.15 -0.24 8.56; Ru 0.03 3.21 -8.56; Ru 0.03 3.21 8.56; Ru 0.03 -3.68 -8.56; Ru 0.03 -3.68 8.56; Ru 0.85 -1.30 -9.33; Ru 0.85 -1.30 9.34; Ru 2.33 2.14 -9.33; Ru 2.33 2.14 9.33; Ru -2.35 2.14 9.33; Ru -2.35 2.14 -9.33; Ru 0.06 1.08 -10.27; Ru 0.06 1.08 10.28; Ru -1.56 -2.36 -10.27; Ru -1.56 -2.36 10.27; Ru 0.85 5.58 -9.33; Ru 0.85 5.58 9.33; Ru -1.56 4.52 -10.27; Ru -1.56 4.52 10.27; Ru -2.33 -0.03 -11.10; Ru -2.33 -0.03 11.10; Ru 2.35 -0.03 -11.10; Ru 2.35 -0.03 11.10; Ru 0.83 3.42 -11.10; Ru 0.83 3.42 11.10; Ru 0.83 -3.47 -11.10; Ru 0.83 -3.47 11.10; Ru 0.03 -1.04 -11.72; Ru 0.03 -1.04 11.72; Ru 0.06 -5.81 -10.27; Ru 0.06 -5.81 10.27; Ru -1.53 2.40 -11.72; Ru -1.53 2.40 11.72; Ru -1.53 -4.49 -11.72; Ru -1.53 -4.49 11.72; Ru 0.82 1.41 -12.88; Ru 0.03 5.84 -11.72; Ru 0.03 5.84 11.72; Ru -2.32 -2.04 -12.88; Ru 2.36 -2.04 -12.88; Ru 0.82 -5.48 -12.88"}, "run_times": ["relaxations with the learned potential PET-MAD, which propose the guest's sites, 3 runs (96 to 120 atoms): 66 to 118 s each on 16 vCPUs (Intel Xeon).", "r²SCAN relaxation, 11 runs (96 to 120 atoms): 79 to 1,320 s each on 8 vCPUs (AMD EPYC, Intel Xeon).", "r²SCAN single point, with a search for lower electronic states, in the DFT code, 2 runs (96 atoms): 659 to 694 s each on 8 vCPUs (AMD EPYC).", "PBEsol stresses of the perfect crystal, for its lattice, in the DFT code (2 atoms): 13 s on 16 vCPUs (AMD EPYC).", "PBEsol single point, with a search for lower electronic states, in the DFT code, 2 runs (96 atoms): 295 to 982 s each on 8 vCPUs (AMD EPYC, Intel Xeon).", "RPBE stresses of the perfect crystal, for its lattice, in the DFT code (2 atoms): 13 s on 16 vCPUs (AMD EPYC).", "RPBE single point, with a search for lower electronic states, in the DFT code, 2 runs (96 atoms): 255 to 483 s each on 8 vCPUs (AMD EPYC).", "r²SCAN single point, with a search for lower electronic states, in the DFT code, 2 runs (120 atoms): 40 to 103 s each on one H200.", "r²SCAN single point, with a search for lower electronic states, in the DFT code, 5 runs (120 atoms): 578 to 1,689 s each on 16 vCPUs (AMD EPYC, Intel Xeon, Intel Xeon 6975P-C).", "PBEsol single point, with a search for lower electronic states, in the DFT code, 2 runs (120 atoms): 22 to 34 s each on one H100.", "PBEsol single point, with a search for lower electronic states, in the DFT code (120 atoms): 270 s on 16 vCPUs (AMD EPYC).", "RPBE single point, with a search for lower electronic states, in the DFT code, 2 runs (120 atoms): 23 to 44 s each on one H100.", "RPBE single point, with a search for lower electronic states, in the DFT code (120 atoms): 363 s on 16 vCPUs (AMD EPYC).", "r²SCAN relaxation (120 atoms): 705 s on 16 vCPUs (AMD EPYC).", "r²SCAN relaxation, 6 runs (120 atoms): 24 to 79 s each on one H100.", "r²SCAN single point, with a search for lower electronic states, in the DFT code, 2 runs (120 atoms): 120 to 131 s each on one H100.", "PBEsol single point, with a search for lower electronic states, in the DFT code (120 atoms): 29 s on one H200.", "RPBE single point, with a search for lower electronic states, in the DFT code (120 atoms): 47 s on one H200."]}